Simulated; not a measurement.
{"formula": "Ra2PdO4", "space_group": "I4/mmm", "property": "orbital make-up of the electronic states", "method": {"name": "r²SCAN, with Löwdin's projections of the states", "program": "our DFT code", "known_error": "In our tests on 61 crystals, our DFT code and VASP agreed within 0.05 eV on a centre and 1 point on a share nine times in ten, but another choice of orbitals often changes a share by 10 to 60% of itself, and typically moves a centre by 0.1 eV, or by 0.3 for an early metal's d and 0.7 for a metal's p."}, "notes": ["Our DFT code projects the states on free atoms' orbitals, made orthogonal by Löwdin's method, and our own script averages over energy, so counts and shares are approximate.", "A shell's centre is the mean energy of the middle 80% of its filled states, over all its element's atoms, and its marks are the means around their 10% and 90% points. Its count includes its share of the bonds, so a formally empty shell has one too.", "What a shell has below the lowest energy that is counted, as in the 2s bands of N, O and F, is left out, so its count can be short.", "Energies are from the Fermi level, and states are counted down to −12 eV. A shell may have gaps between its marks, so its centre is a mean and needn't be a level. Weight in a distant band can pull a mark far out, and the centre too.", "Densities of states are of both spins, and are converged to about 5%, except beside narrow peaks and in dips. Those at the Fermi level are averaged over about 0.1 eV, so beside a steep edge they take in its tail.", "The rest of the states lies in shells that aren't named, such as most elements' outer s, or in no orbital, as between the atoms. Most metals' empty p shells aren't projected on, so their neighbours' counts and shares take in part of that weight.", "The empty d shell of Ra is projected on for the shares, and not for the counts.", "The d shell of Ra is wide enough to take in part of the neighbours' states, so its weight at the Fermi level can be too high.", "The values leave out spin–orbit coupling.", "The remaining notes are on the crystal's structure and ground state.", "Nearly all the compounds of Ra from which the hull is built are copies of like elements' compounds, so a missing competing phase is likelier than usual."], "values": {"filled_shells": {"Pd 4d": {"electrons_per_atom": 8.0, "centre_eV": -3.53, "lower_mark_eV": -5.6, "upper_mark_eV": -0.4}, "O 2p": {"electrons_per_atom": 5.1, "centre_eV": -2.05, "lower_mark_eV": -5.2, "upper_mark_eV": -0.5}}, "states_at_the_fermi_level_per_eV_per_atom": 0.52, "mean_states_per_eV_per_atom_in_ranges_from_the_fermi_level": {"−1.5 to 0 eV": 1.16, "−0.3 to 0 eV": 0.76, "0 to 0.3 eV": 0.31, "0 to 1.5 eV": 0.14}, "shares_at_the_fermi_level_percent": {"O 2p": 53, "Pd 4d": 36, "Ra 6d": 3, "the rest": 8}, "states_at_the_fermi_level_per_eV_per_atom_of_its_element": {"Ra 6d": 0.05, "Pd 4d": 1.31, "O 2p": 0.49}}, "structure": {"cell": {"a": 4.139, "c": 13.577}, "sites": [["Ra", "4e", 0, 0, 0.358], ["Pd", "2a", 0, 0, 0], ["O", "4c", 0, 0.5, 0], ["O", "4e", 0, 0, 0.1494]], "relaxed_in": "r²SCAN", "starting_structure": "a guess, made by putting other elements into another crystal's structure, with its cell estimated from like compounds, by learned potentials and a fit to DFT's volumes"}, "ground_state": {"method": "r²SCAN", "program": "our DFT code", "energy_above_hull_meV_per_atom": 30, "magnetic_order": "none"}, "notes_on_the_results": {"notes": ["Within 1.5 eV of the Fermi level the density of states, per eV and atom and averaged over about 0.1 eV, is highest (1.54) at −0.90 eV. It stays above half of that from −2.03 to −0.18 eV, which reaches beyond those 1.5 eV. Within 1.5 eV of the Fermi level it is lowest (0.071) at +0.90 eV."]}, "run_times": {"this_property": ["Our DFT code, r²SCAN single point with density of states, 2 runs (7 atoms, 9×9×9 k-mesh, 17×17×17 k-mesh for the density of states): 23 to 32 s each on 16 vCPUs (Intel Xeon).", "Of these, the runs added for the analysis of the shells (methods run: r²SCAN) used 6.1 vCPU-minutes.", "Of these, the runs added for the analysis of the Fermi level (methods run: r²SCAN) used 8.5 vCPU-minutes.", "A calculation may also rest on runs that weren't added for it."]}}